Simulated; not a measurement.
{"film": "amorphous InGaZnO₄ of low density (5.24 g/cm³)", "defect": "an oxygen vacancy", "series": "Oxygen vacancies in amorphous InGaZnO₄ of low density (5.24 g/cm³), from site to site", "method": "Plane-wave PAW DFT in our DFT code, at the one k-point (¼, ¼, ¼) and at the film's own fixed lattice. r²SCAN found the structures, with the middle of a smooth cutoff at 330 eV in the searches and then at 540 eV. HSE06, DD-PBE0 and HISS are single points at those structures, at 510 eV. DD-PBE0 has 1/ε∞ = 0.307 of exact exchange, by the film's calculated ε∞, and HISS is a double range-separated hybrid. An even number of electrons was relaxed without spin, and then tested for a lower magnetic state in r²SCAN, but in the hybrids only at saddles with a narrow gap. \"HSE06, relaxed\" is no single point, but has each structure converged again in HSE06. At each charge DFT relaxed starting structures about the site, and for a full shell that stayed there a learned potential proposed more. The lowest form at the site was taken, which needn't be the lowest in the cell. Where hops were searched, it then settled, step by step, into any lower minimum that it reaches with its electrons kept, either over less than 0.2 eV or, if that minimum is no hop away, by a way no higher than its lowest hop. Values are for the settled form unless they say otherwise. A vacancy lies at that O site of the perfect film which is left over when all O are matched to those by the least movement, so it can move while trapped electrons stay on some of the same metals. An ionised one often settles at another site, and its main level then includes that move. Annealing, which wasn't done, would let an ionised one find lower sites and the glass close up further about it, and so raise its levels. A hop moves an O or H by over 1.5 Å to another site, or changes what an H is bonded to. It keeps any trapped electrons at every minimum and saddle on its way, and in r²SCAN has a barrier back of at least 0.15 eV. Its barrier is r²SCAN's highest saddle over the start, with no zero-point energy or correction for images. Where it has several, those within 0.1 eV of that one were tested too, and some lower ones, as where its prefactor is large. Its rate adds the waiting time over any of them that lengthens the wait by a quarter or more in some method. An untested one may still be the slowest. A rate is along that one way, and counts no time in any minimum but the start. A hop's end may fall further. A single hop may be undone, so these aren't the activation energies of diffusion. Climbing-image nudged elastic bands (NEBs) ran towards the likeliest neighbouring minima. A saddle was sought at each hump, and any that converged was relaxed down both sides, until saddles, or NEBs with no hump, joined the two ends, or a few rounds had run. The lowest hops found are given, with each sort of end in turn. Rates are from harmonic transition-state theory with quantum modes and no thermal expansion, times Skodje and Truhlar's tunnelling factor for a parabolic barrier. A prefactor is one saddle's rate divided by exp(−barrier/kT), so it includes the zero-point energy, which the barrier leaves out. Every method's rate has r²SCAN's prefactor, in which any other mode within 15 cm⁻¹ of zero counts as 15. The modes are the whole cell's, at the lower cutoff. Structures and charges are r²SCAN's. In, Ga and Zn count as bonded to O within 2.65, 2.35 and 2.5 Å, and to H within 2.45, 2.2 and 2.25. A bond to O is broken or made if it passes that by 0.15 Å on both sides. Coordinates are in Å from the O, the vacant site, the H or the middle of two H.", "film's_making": "The film is modelled by 8 cubic, periodic and stoichiometric cells of 168 atoms, with no surface and no hydrogen of their own. A learned potential cooled each from a melt, at 10 K/ps from 1,900 to 700 K, in a swollen box that it then released, which left it less dense, with wider voids. r²SCAN relaxed the cells to zero pressure, though a cube keeps a shear stress of about 1 GPa, and aged them: it put a vacancy (neutral, and +2) or a proton at each O, or a hydride beside each metal atom, relaxed, undid that and relaxed again, and kept any form that was over 0.04 eV lower with no O–O or metal–metal bond. A wider search can still find lower ones. A sputtered or ALD film isn't made so, and its structure may differ.", "known_errors": "At 34 sites r²SCAN's search was repeated with twice the effort and another seed. Of their 50 lowest barriers, 37 stayed within 0.05 eV. The rest moved by a median of 24%, and three several-fold, mostly as the defect began in another form. At the full cutoff and with opposite finite differences, 12 hops' r²SCAN prefactors moved by 0.08 of a decade (root mean square; 20%), but the harmonic approximation itself wasn't tested. Converged again in cells eight times as large, in r²SCAN at the lower cutoff, 61 barriers moved by 0.10 eV (root mean square; 12% of their mean), and most where the defect rearranges the film widely. Nine more had saddles whose filled level lay over r²SCAN's conduction edge or within 0.3 eV of it, and at least four of those ionised. Even with their electrons kept at the defect, the nine fell by 25% on average (17% in HSE06 at those structures), and two by over 75%. At the same structures, 31 r²SCAN barriers differed in VASP by 0.05 eV (root mean square; 6%). Against the RPA at the same structures, 36 barriers of defects with H were on average 12% lower in r²SCAN, and 7 to 8% in HSE06 and DD-PBE0, while HISS's scattered by 12%. For 24 of bare vacancies, the root mean square difference was 5% in HSE06 and DD-PBE0, 10% in r²SCAN and 14% in HISS. ", "lab_check": "We found no measured barrier or rate that is known to be this defect's, so these values are unchecked. Models of films' anneals and transistors' drift that were built on like calculations have missed their tests against measurements.", "cell": {"atoms": "In24 Ga24 Zn24 O96", "side_Å": 13.11, "film's_density_g/cm³": 5.24}, "site": "cell 2, site 87 (In2Zn), an O that was chosen at random, apart from its cell's others", "charges": [{"charge": "+2", "start": {"vacant_O_site_in_the_perfect_film": {"its_metals_(and_how_many_O_each_has)": "Zn at 2.00 Å (5 O), In at 2.04 Å (5 O), In at 2.05 Å (5 O)", "Bader_charge_e": -1.24, "electron's_potential_energy_over_the_mean_at_O_eV": 0.5}}, "search": "14 relaxations at neighbouring places, 28 NEBs and 33 saddles", "hops": [{"hop": "the vacancy moves", "saddles_on_the_way": 1, "film's_change": {"furthest_move": "O by 1.88 Å", "move_over_0.5_Å": "2 O", "bonds_broken": "1 In–O and 1 Ga–O", "bonds_made": "1 Zn–O"}, "saddle": {"its_unstable_mode_moves_most": "O", "moving_O's_metals": "In at 1.99 Å (5 O), In at 2.03 Å (5 O), Zn at 2.40 Å (5 O)", "atoms_within_3.5_Å_of_the_moving_O_xyz": "O 0.00 0.00 0.00; In -1.10 -1.30 1.04; In 1.80 0.91 0.18; Zn 0.55 -1.66 -1.65; O -0.57 -0.37 -2.66; O 2.13 -0.20 -1.78; Zn -2.21 0.32 -1.82; O -0.65 -2.82 -0.45; O -2.47 0.29 1.66; O 1.47 2.38 -1.25; In 0.77 1.24 -2.84; O 1.79 1.85 2.05; O 0.01 -1.26 3.06; In -2.18 2.31 0.96; Zn 1.27 0.31 3.20; O -3.12 -1.27 -0.86", "imaginary_wavenumber_cm⁻¹": 97}, "end": {"metals_about_the_emptied_site": "In3"}, "end_over_the_start_eV": {"r²SCAN": 0.12, "HSE06": 0.03, "DD-PBE0": -0.03, "HISS": -0.12, "HSE06, relaxed": 0.01}, "barrier_eV": {"r²SCAN": 0.31, "HSE06": 0.23, "DD-PBE0": 0.21, "HISS": 0.17, "HSE06, relaxed": 0.23}, "barrier's_range_across_methods": {"eV": 0.13, "percent_of_their_mean": 57}, "zero-point_change_eV": 0.01, "rates": {"100 °C": {"prefactor_THz": 1.8, "log10_of_the_rate_per_second": {"r²SCAN": 8.1, "HSE06": 9.1, "DD-PBE0": 9.4, "HISS": 9.9, "HSE06, relaxed": 9.2}, "range_in_decades": 1.8}, "250 °C": {"prefactor_THz": 2.0, "log10_of_the_rate_per_second": {"r²SCAN": 9.4, "HSE06": 10.0, "DD-PBE0": 10.3, "HISS": 10.6, "HSE06, relaxed": 10.1}, "range_in_decades": 1.3}, "400 °C": {"prefactor_THz": 2.1, "log10_of_the_rate_per_second": {"r²SCAN": 10.0, "HSE06": 10.6, "DD-PBE0": 10.8, "HISS": 11.0, "HSE06, relaxed": 10.6}, "range_in_decades": 1.0}}}, {"hop": "the vacancy moves", "saddles_on_the_way": 2, "film's_change": {"furthest_move": "O by 2.15 Å", "move_over_0.5_Å": "5 O, 4 Zn and 1 In", "bonds_broken": "2 In–O and 4 Zn–O", "bonds_made": "2 In–O and 3 Zn–O"}, "saddle": {"its_unstable_mode_moves_most": "O", "moving_O's_metals": "Zn at 1.88 Å (4 O), In at 2.04 Å (6 O)", "atoms_within_3.5_Å_of_the_moving_O_xyz": "O 0.00 0.00 0.00; Zn 0.20 -0.01 -1.87; In -1.77 0.76 0.67; In 0.95 2.56 -0.11; Zn -0.50 -2.65 0.45; Ga 0.82 -0.60 2.56; O 0.84 -2.18 1.69; O -0.70 0.64 2.79; O 1.57 1.51 -2.04; O -1.21 2.74 -0.17; O 1.91 0.82 2.21; O -1.06 1.37 -2.71; O -2.41 -1.04 1.85; O 2.74 -1.65 -1.21; O -3.34 0.29 -0.75; Ga 2.28 -2.59 0.41", "imaginary_wavenumber_cm⁻¹": 170}, "end": {"metals_about_the_emptied_site": "In2Zn2"}, "end_over_the_start_eV": {"r²SCAN": 1.03, "HSE06": 1.08, "DD-PBE0": 1.1, "HISS": 1.14, "HSE06, relaxed": 1.08}, "barrier_eV": {"r²SCAN": 1.25, "HSE06": 1.32, "DD-PBE0": 1.37, "HISS": 1.45, "HSE06, relaxed": 1.31}, "barrier's_range_across_methods": {"eV": 0.19, "percent_of_their_mean": 14}, "zero-point_change_eV": -0.01, "rates": {"100 °C": {"prefactor_THz": 4.3, "log10_of_the_rate_per_second": {"r²SCAN": -4.3, "HSE06": -5.1, "DD-PBE0": -5.8, "HISS": -6.9, "HSE06, relaxed": -5.1}, "range_in_decades": 2.6}, "250 °C": {"prefactor_THz": 4.3, "log10_of_the_rate_per_second": {"r²SCAN": 0.6, "HSE06": 0.0, "DD-PBE0": -0.5, "HISS": -1.3, "HSE06, relaxed": 0.0}, "range_in_decades": 1.9}, "400 °C": {"prefactor_THz": 4.2, "log10_of_the_rate_per_second": {"r²SCAN": 3.2, "HSE06": 2.8, "DD-PBE0": 2.4, "HISS": 1.8, "HSE06, relaxed": 2.8}, "range_in_decades": 1.4}}}, {"hop": "the vacancy moves", "saddles_on_the_way": 3, "film's_change": {"furthest_move": "O by 1.96 Å", "move_over_0.5_Å": "7 O, 2 Zn and 2 In", "bonds_broken": "4 In–O, 1 Ga–O and 4 Zn–O", "bonds_made": "4 In–O and 3 Zn–O"}, "saddle": {"its_unstable_mode_moves_most": "O", "moving_O's_metals": "Zn at 1.92 Å (5 O), Zn at 1.96 Å (4 O), In at 2.22 Å (5 O)", "atoms_within_3.5_Å_of_the_moving_O_xyz": "O 0.00 0.00 0.00; Zn -1.00 1.59 -0.36; Zn 1.21 -1.51 -0.32; In -0.79 -0.85 1.89; O -0.03 -2.56 0.88; O 2.69 0.07 -0.33; In 1.69 1.35 -1.74; O 0.31 2.59 1.08; O -2.67 -1.20 0.88; In -0.84 -0.86 -2.81; In 2.23 1.64 1.35; O -1.84 0.90 -2.45; O 0.04 2.70 -1.73; O 1.03 -0.12 -3.28; O -1.77 0.78 2.85; O -0.86 -2.69 -2.00", "imaginary_wavenumber_cm⁻¹": 76}, "end": {"metals_about_the_emptied_site": "In2Zn2"}, "end_over_the_start_eV": {"r²SCAN": 1.03, "HSE06": 1.02, "DD-PBE0": 1.02, "HISS": 1.06, "HSE06, relaxed": 1.01}, "barrier_eV": {"r²SCAN": 1.4, "HSE06": 1.53, "DD-PBE0": 1.56, "HISS": 1.67, "HSE06, relaxed": 1.52}, "barrier's_range_across_methods": {"eV": 0.27, "percent_of_their_mean": 17}, "zero-point_change_eV": -0.01, "rates": {"100 °C": {"prefactor_THz": 3.4, "log10_of_the_rate_per_second": {"r²SCAN": -6.4, "HSE06": -8.1, "DD-PBE0": -8.5, "HISS": -10.0, "HSE06, relaxed": -8.1}, "range_in_decades": 3.6}, "250 °C": {"prefactor_THz": 3.3, "log10_of_the_rate_per_second": {"r²SCAN": -1.0, "HSE06": -2.2, "DD-PBE0": -2.5, "HISS": -3.6, "HSE06, relaxed": -2.2}, "range_in_decades": 2.6}, "400 °C": {"prefactor_THz": 3.3, "log10_of_the_rate_per_second": {"r²SCAN": 2.0, "HSE06": 1.1, "DD-PBE0": 0.8, "HISS": 0.0, "HSE06, relaxed": 1.1}, "range_in_decades": 2.0}}}]}, {"charge": "0", "start": {"vacant_O_site_in_the_perfect_film": {"its_metals_(and_how_many_O_each_has)": "Zn at 2.00 Å (5 O), In at 2.04 Å (5 O), In at 2.05 Å (5 O)", "Bader_charge_e": -1.24, "electron's_potential_energy_over_the_mean_at_O_eV": 0.5}, "trapped_electrons": {"of_the_highest_filled_level": "In with 4 O has 20% (and gains 0.62 e), In with 4 O has 16% (and gains 0.48 e)", "closest_of_those_metals": "In–In at 2.93 Å, against 3.64 in the perfect film"}}, "search": "15 relaxations at neighbouring places, 14 NEBs and 18 saddles", "ionising": "It can give electrons to the conduction band. In r²SCAN the lowest such way found has its top 0.61 eV over the start. That is only an upper bound, and has no rate, since the band lies well over its true edge at this k-point. That way is lower than any hop that was found at this charge, so in r²SCAN it would probably ionise first.", "hops": [{"hop": "the vacancy moves", "saddles_on_the_way": 1, "film's_change": {"furthest_move": "O by 2.57 Å", "move_over_0.5_Å": "2 O and 3 In", "bonds_broken": "3 In–O and 2 Zn–O", "bonds_made": "2 In–O"}, "saddle": {"its_unstable_mode_moves_most": "O", "moving_O's_metals": "Zn at 1.94 Å (4 O), In at 2.05 Å (5 O), In at 2.32 Å (5 O), In at 2.62 Å (5 O)", "atoms_within_3.5_Å_of_the_moving_O_xyz": "O 0.00 0.00 0.00; Zn 0.87 -0.65 1.61; In 0.88 0.34 -1.82; In -1.26 -1.88 -0.52; In 0.15 2.16 1.48; O -0.37 -2.25 1.59; O -0.98 1.36 -2.22; O -2.89 -0.48 -0.20; O -1.94 1.94 1.05; O 2.14 -1.95 0.86; O 0.78 0.75 2.95; In -2.63 1.56 -0.91; O 2.95 0.40 -1.58", "imaginary_wavenumber_cm⁻¹": 248}, "end": {"trapped_electrons": {"of_the_highest_filled_level": "In with 4 O has 17% (and gains 0.55 e), In with 3 O has 17% (and gains 0.58 e)", "closest_of_those_metals": "In–In at 2.92 Å, against 3.98 in the perfect film"}, "metals_about_the_emptied_site": "In2Zn2"}, "end_over_the_start_eV": {"r²SCAN": 0.71, "HSE06": 0.72, "DD-PBE0": 0.72, "HISS": 0.69, "HSE06, relaxed": 0.71}, "barrier_eV": {"r²SCAN": 1.65, "HSE06": 1.9, "DD-PBE0": 2.11, "HISS": 2.26, "HSE06, relaxed": 1.89}, "barrier's_range_across_methods": {"eV": 0.62, "percent_of_their_mean": 31}, "zero-point_change_eV": -0.02, "rates": {"100 °C": {"prefactor_THz": 43.0, "log10_of_the_rate_per_second": {"DD-PBE0": -14.9, "HSE06, relaxed": -11.9}, "range_in_decades": 3.0}, "250 °C": {"prefactor_THz": 44.0, "log10_of_the_rate_per_second": {"DD-PBE0": -6.7, "HSE06, relaxed": -4.6}, "range_in_decades": 2.1}, "400 °C": {"prefactor_THz": 44.0, "log10_of_the_rate_per_second": {"DD-PBE0": -2.2, "HSE06, relaxed": -0.5}, "range_in_decades": 1.7}}, "notes": ["At the saddle, in r²SCAN, HSE06 and HISS, the highest filled level lies over the conduction edge or within 0.3 eV of it, so in a larger cell the band may take its electrons."]}]}], "note_on_the_runs": "A run of rough relaxations has up to four, with the time of all and the steps of the longest.", "run_times": ["rough r²SCAN relaxations of a search, in our DFT code, 8 runs (167 atoms): 167 to 422 s each on 8 vCPUs (AMD EPYC).", "rough r²SCAN bands, with their saddles and descents, in our DFT code, 42 runs (167 atoms): 249 to 2,414 s each on 8 vCPUs (AMD EPYC, Intel Xeon).", "r²SCAN saddle search and single point, in our DFT code, 5 runs (167 atoms): 282 to 355 s each on 8 vCPUs (AMD EPYC, Intel Xeon).", "single points in HSE06, DD-PBE0, HISS, with the search for lower states, in our DFT code, 8 runs (167 atoms): 38 to 155 s each on one H200.", "HSE06 saddle search and single point, in our DFT code, 4 runs (167 atoms): 27 to 34 s each on one H200.", "r²SCAN relaxation and single point, in our DFT code, 4 runs (167 atoms): 222 to 337 s each on 8 vCPUs (AMD EPYC).", "HSE06 relaxation and single point, in our DFT code, 4 runs (167 atoms): 20 to 26 s each on one H200.", "the whole cell's rough r²SCAN force constants, by finite differences, in our DFT code, 6 runs (167 atoms): 159 to 194 s each on one H200."]}